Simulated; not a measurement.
{"formula": "Ta12Sn3Sb", "space_group": "Pmmm", "property": "plasma frequency and Fermi velocity", "method": {"name": "r²SCAN", "program": "The DFT code and BoltzTraP2 26.3.1", "known_error": "In our tests on 28 metals, its plasma frequencies missed the measured ones by 13% in the median and were mostly too high, most of all in the magnets Fe and FeSn, at 1.7 and 2.6 times the measured."}, "notes": ["BoltzTraP2 interpolated the bands from 2177 irreducible k-points. The sums over the Fermi surface are at 300 K, without spin–orbit coupling. The plasma frequency is Drude's, unscreened. All electrons are taken to have one mean free path λ, which isn't calculated. Correlations that make electrons heavier are left out."], "structure": {"cell": {"a": 5.287, "b": 5.288, "c": 10.577}, "sites": [["Ta", "2m", 0, 0.25, 0], ["Ta", "2n", 0, 0.2508, 0.5], ["Ta", "2s", 0.5, 0, 0.1247], ["Ta", "2s", 0.5, 0, 0.3752], ["Ta", "4x", 0.2505, 0.5, 0.2511], ["Sn", "1f", 0.5, 0.5, 0], ["Sn", "2q", 0, 0, 0.2499], ["Sb", "1h", 0.5, 0.5, 0.5]], "relaxed_in": "r²SCAN", "starting_structure": "a guess, made by putting other elements into another crystal's structure, and relaxing or resizing it with learned potentials"}, "values": {"plasma_frequency_eV": 3.29, "rms_fermi_velocity_1e5_m_per_s": 2.7, "resistivity_times_mean_free_path_1e-16_ohm_m2": 14.4, "lowest_plasma_frequency_eV": 3.25, "highest_plasma_frequency_eV": 3.34, "resistivity_times_mean_free_path_along_best_axis_1e-16_ohm_m2": 14.0, "resistivity_times_mean_free_path_along_worst_axis_1e-16_ohm_m2": 14.9}, "ground_state": {"method": "r²SCAN", "program": "dft", "energy_above_hull_meV_per_atom": 0, "magnetic_order": "none"}, "notes_on_the_results": {"notes": ["The plasma frequency is 3.34 eV along c, 3.27 along b and 3.25 along a, with a root mean square of 3.29. On their own k-mesh, these sums have 1.05 states per eV and atom at the Fermi level.", "The resistivity times λ is 14.0 × 10⁻¹⁶ Ω m² along b, 14.3 along a and 14.9 along c, with a harmonic mean of 14.4."]}, "run_times": {"this_property": ["r²SCAN single point with band energies, 10 runs (16 atoms, 144 k-points): from 21 s (bands at 60 k-points) to 2.1 min (bands at 1,088 k-points) on 16 vCPUs, summing to 9.7 min.", "BoltzTraP2, band interpolation and Boltzmann transport, 5 runs (16 atoms): from 3 s (15 bands, 60 irreducible k-points) to 26 s (16 bands, 2,177 irreducible k-points) on 4 vCPUs (AMD EPYC), summing to 42 s.", "Together these used 2.6 vCPU-hours."]}}